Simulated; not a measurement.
{"property": "energy of slip along a plane", "host": "ZrN", "host_structure": "rock-salt", "slip": "slip by 1/2[1 1 0] on (0 0 1)", "series": ["The slip by 1/2[1 1 0] on (0 0 1) in rock-salt crystals", "Slip in rock-salt ZrN"], "definition": "It's the generalised stacking-fault energy: the excess over the perfect crystal, for each unit of area, as the crystal above a plane slips on that below. Its highest value is the unstable fault energy, and isn't a dislocation's Peierls barrier. On the straight path the atoms and the cell relax only along the normal. Its second half mirrors its first. No atom relaxes along the vector, and the plane keeps its smallest cell, so a lower route may exist.", "method": "r²SCAN, with plane waves and PAW, in a leaning periodic cell of 20 atoms with no vacuum, and one slip plane in its 23 Å. The learned potential PET-MAD mapped 121 shifts, up to 1.1 Å to either side of the straight path. It found no route over 4% lower, and r²SCAN's top fell by under 2% when it was shaken and freed sideways. The plane waves faded out smoothly about a cutoff of 510 eV, with Gaussian smearing of 0.2 eV, and energies are taken to zero width. It was relaxed on 10×10×1 k-points, and its energy is on 17×17×2 (generalised). The DFT code's search for lower electronic states ran on each final structure, and included magnetic ones. PBEsol, RPBE and LDA repeated the highest points as single points on r²SCAN's structures, at 480, 480 and 480 eV. The structures were scaled by 0.993 for PBEsol, 1.007 for RPBE and 0.987 for LDA, which brings the pure host to that functional's own volume. There is no spin–orbit coupling, and no vibration or temperature. Neighbours are listed out to 2.80 Å, or to 1.22 times the nearest one's distance if that is more.", "known_errors": "The energy of slip hasn't been checked against measurements. Cells half as long again moved six curves' tops by 0.3% on average. A search on a wider grid, with about four times the points, found no lower unbroken path for any of 20 curves drawn at random.", "geometry_r2SCAN": {"vector_in_the_printed_cells_ang": [0.0, 3.243, 0.0], "its_length_ang": 3.243, "gap_between_the_atomic_planes_ang": 2.293}, "straight_path": {"highest_energy_mJ_per_m2": {"r2SCAN": 2595, "PBEsol": 2612, "RPBE": 2226, "LDA": 2775}, "agreement": "The methods agree on the sign. They span 549, or 22% of their mean size.", "its_share_of_the_vector": 0.5, "steepest_slope_r2SCAN_GPa": 30.2, "curve_r2SCAN": {"share_of_the_vector": [0.083, 0.167, 0.25, 0.333, 0.417, 0.5], "energy_mJ_per_m2": [226, 845, 1647, 2275, 2538, 2595], "restoring_stress_GPa": [16.41, 28.2, 29.43, 17.72, 5.72, 0.0], "expansion_along_the_normal_ang": [0.01, 0.04, 0.12, 0.3, 0.52, 0.6], "shortest_distance_across_the_plane_ang": ["Zr–N 2.32", "Zr–N 2.41", "Zr–N 2.58", "N–Zr 2.88", "Zr–N 3.20", "N–N 3.31"]}, "at_the_highest_point_r2SCAN": {"on_the_coarser_mesh_mJ_per_m2": 2623, "nearest_inequivalent_atoms": [{"element": "Zr", "height_ang": -1.59, "neighbours_ang": "1 N at 2.192, 4 N at 2.295", "bader_charge_e": 1.95}, {"element": "N", "height_ang": -1.49, "neighbours_ang": "4 Zr at 2.295, 1 Zr at 2.312", "bader_charge_e": -1.91}, {"element": "N", "height_ang": 1.39, "neighbours_ang": "4 Zr at 2.295, 1 Zr at 2.312", "bader_charge_e": -1.91}, {"element": "Zr", "height_ang": 1.49, "neighbours_ang": "1 N at 2.192, 4 N at 2.295", "bader_charge_e": 1.95}, {"element": "N", "height_ang": 3.68, "neighbours_ang": "1 Zr at 2.192, 4 Zr at 2.293, 1 Zr at 2.304", "bader_charge_e": -1.97}, {"element": "Zr", "height_ang": 3.71, "neighbours_ang": "4 N at 2.293, 1 N at 2.301, 1 N at 2.312", "bader_charge_e": 1.92}], "cell_ang": [[3.243, 0.0, 0.0], [0.0, 3.243, 0.0], [0.0, -1.621, 23.527]], "atoms_ang": ["Zr 1.621 1.621 0.960", "N 0.000 0.000 0.938", "Zr 0.000 0.000 3.231", "N 1.621 1.621 3.259", "Zr 1.621 1.621 5.537", "N 0.000 0.000 5.515", "Zr 0.000 0.000 7.816", "N 1.621 1.621 7.840", "Zr 1.621 1.621 10.033", "N 0.000 0.000 10.128", "Zr 0.000 1.621 13.109", "N 1.621 0.000 13.013", "Zr 1.621 0.000 15.325", "N 0.000 1.621 15.301", "Zr 0.000 1.621 17.605", "N 1.621 0.000 17.627", "Zr 1.621 0.000 19.910", "N 0.000 1.621 19.883", "Zr 0.000 1.621 22.182", "N 1.621 0.000 22.204"]}}, "perfect_crystal_r2SCAN": {"space_group": "Fm-3m (225)", "unstrained_cell_to_which_the_indices_refer": {"a_ang": 4.586, "b_ang": 4.586, "c_ang": 4.586, "alpha": 90.0, "beta": 90.0, "gamma": 90.0}, "bulk_modulus_at_fixed_shape_and_sites_GPa": 262, "atoms": [{"element": "Zr", "neighbours_ang": "6 N at 2.293", "bader_charge_e": 1.98}, {"element": "N", "neighbours_ang": "6 Zr at 2.293", "bader_charge_e": -1.98}]}, "run_times": ["r²SCAN relaxation of the perfect crystal, in the DFT code (2 atoms): 22 s on 8 vCPUs (AMD EPYC).", "a search of paths of slip on the learned potential PET-MAD (12 atoms): 21 s on 16 vCPUs (AMD EPYC).", "r²SCAN single points of the perfect crystal, in the DFT code (20 atoms): 118 s on 8 vCPUs (AMD EPYC).", "r²SCAN relaxations and single points along a slip, in the DFT code, 2 runs (20 atoms): 373 to 1,335 s each on 16 vCPUs (AMD EPYC 9755, Intel Xeon).", "PBEsol search for the perfect crystal's volume, in the DFT code (2 atoms): 23 s on 8 vCPUs (Intel Xeon).", "PBEsol single points on r²SCAN's structures, in the DFT code (20 atoms): 437 s on 16 vCPUs (Intel Xeon).", "RPBE search for the perfect crystal's volume, in the DFT code (2 atoms): 23 s on 8 vCPUs (Intel Xeon).", "RPBE single points on r²SCAN's structures, in the DFT code (20 atoms): 89 s on 16 vCPUs (Intel Xeon).", "LDA search for the perfect crystal's volume, in the DFT code (2 atoms): 22 s on 8 vCPUs (Intel Xeon).", "LDA single points on r²SCAN's structures, in the DFT code (20 atoms): 122 s on 16 vCPUs (Intel Xeon)."]}